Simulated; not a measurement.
{"title": "Diffusion of Rh through hexagonal MoC, as an interstitial", "series": ["Guests in hexagonal MoC, between the sites", "Rh in conducting carbides, between the sites"], "method": "Plane-wave PAW DFT in our DFT code, in a neutral periodic cell of the ideal crystal, of fixed size, at 0 K, with no zero-point energy or spin–orbit coupling. The learned potential PET-OMat-S 1.0 proposed starting structures, and gives none of the values. r²SCAN relaxed them with quicker settings: a 2×2×2 k-mesh, a smearing of 0.2 eV, coarser grids, larger cores for a host's late metals, and plane waves that fade out around 390 eV. r²SCAN's energies are single points at those structures, on a 6×6×6 mesh (interpolated from a coarser one) with that cutoff at 450 eV and a search for lower electronic and magnetic states, and are extrapolated from a smearing of 0.1 eV to none. PBEsol, RPBE and optB86b-vdW gave single points on the coarse mesh, with spin only where r²SCAN has moments and with those structures stretched to each one's own lattice, and take r²SCAN's correction for the mesh.", "search": "The potential found 12 forms and tried 81 paths between them. r²SCAN then made 25 relaxations, screened the saddles that could matter by single points, and made 32 climbing-image elastic bands, from bent starts. No saddle's vibrations were calculated. The search lets the guest push out a host atom that stays near, but adds no other defect to the ideal crystal. This is diffusion through the perfect lattice, while in a real film grain boundaries are often much faster.", "definitions": "The migration barrier is the highest saddle of the lowest path found on which the guest can travel without end, over the defect's lowest form. The highest saddle over the guest's own element is the solution energy plus the barrier. The guest comes from face-centred cubic Rh. The host's formation energy takes its carbon from diamond. A relaxation volume is by how much the defect would swell the crystal at a fixed shape (which the bulk modulus also assumes), and directions are on the conventional cell's three axes.", "known_errors": "Interstitials' barriers in compounds haven't been checked against measurements. In tests, a final mesh 1.6 times as dense moved 9 barriers by 0.01 eV on average (0.4% of their size, and 0.03 eV at most), and 21 vacancies' formation energies by 0.03 eV on average (1.4% of their size, and 0.13 eV at most). Cells of twice the size moved 14 barriers by 0.09 eV on average (3.0% of their size, and 0.39 eV at most), and 12 vacancies' formation energies by 0.07 eV on average (2.3% of their size, and 0.29 eV at most). VASP in our DFT code's place moved 7 barriers by 0.01 eV on average (0.3% of their size, and 0.02 eV at most), and 4 vacancies' formation energies by 0.01 eV on average (0.3% of their size, and 0.02 eV at most). The search can miss a lower path or form. Of 53 routes that a test searched again, twice as hard and with other potentials, 4 ended with a saddle or a resting form over 0.1 eV lower, and 2 with one that much higher, by up to 23% of the barrier. ", "host": {"name": "hexagonal MoC", "structure": "WC type", "space_group": "P-6m2 (187)", "r²SCAN lattice constants, Å": [2.912, 2.912, 2.817], "r²SCAN bulk modulus, GPa": 365, "supercell": "128 sites, at least 11.27 Å from their images", "formation energy, eV per atom": {"r²SCAN": -0.21, "PBEsol": -0.23, "RPBE": -0.18, "optB86b-vdW": -0.23}, "r²SCAN mean Bader charges, e": {"Mo": 1.34, "C": -1.34}, "r²SCAN chemical potentials, in eV from the pure elements'": {"Mo-rich": {"Mo": 0.0, "C": -0.43}, "C-rich": {"Mo": -0.43, "C": 0.0}}}, "values": {"migration barrier, eV": {"r²SCAN": 1.04, "PBEsol": 1.06, "RPBE": 0.98, "optB86b-vdW": 1.0}, "solution energy, eV": {"r²SCAN": 8.95, "PBEsol": 8.88, "RPBE": 8.67, "optB86b-vdW": 8.86}, "highest saddle over the guest's own element, eV": {"r²SCAN": 9.99, "PBEsol": 9.93, "RPBE": 9.65, "optB86b-vdW": 9.85}, "directions": "That barrier is for travel within the (0 0 1) plane or any equivalent.", "migration barrier in all three dimensions (an upper bound), eV": {"r²SCAN": 2.82, "PBEsol": 3.15, "RPBE": 2.79, "optB86b-vdW": 2.92}, "with the guest never resting on a host atom's site": {"lowest such form over the lowest of all, eV": {"r²SCAN": 0.43, "PBEsol": 0.36, "RPBE": 0.39, "optB86b-vdW": 0.38}, "migration barrier from that form, eV": {"r²SCAN": 2.39, "PBEsol": 2.79, "RPBE": 2.4, "optB86b-vdW": 2.53}}, "agreement": "r²SCAN, PBEsol, RPBE and optB86b-vdW put the migration barrier from 0.98 to 1.06 eV, a spread of 8% of r²SCAN's value."}, "rates": {"about": "Each is log₁₀ of a rate in s⁻¹, as ν exp(−E/kT) with that functional's energy. ν is 5 THz, the frequency in a sine-shaped well of the limiting hop's r²SCAN height, length and mass. That leaves out the entropy and the number of equivalent hops, which can add two or more decades, and an error of 0.1 eV is 0.75 decades at 400 °C.", "one interstitial's passages over the highest saddle": {"100 °C": {"r²SCAN": -1.4, "PBEsol": -1.6, "RPBE": -0.6, "optB86b-vdW": -0.8}, "400 °C": {"r²SCAN": 4.9, "PBEsol": 4.8, "RPBE": 5.4, "optB86b-vdW": 5.2}, "800 °C": {"r²SCAN": 7.8, "PBEsol": 7.7, "RPBE": 8.1, "optB86b-vdW": 8.0}}}, "the lowest form, in r²SCAN": {"form": "The guest is on a site of C, 0.4 Å from its centre. An atom of C (2.0 Å from the guest) lies off the sites, 1.58 Å from an atom of C.", "guest's nearest atoms' distances, Å": {"C": [2.03, 2.43], "Mo": [2.27, 2.32, 2.4, 2.45, 2.52, 2.61]}, "guest's Bader charge, e": -0.39, "guest's Bader volume, Å³": 13.0, "guest's moment, μB": 0.0, "relaxation volume, Å³": 18.3, "atoms around the guest (x y z from it, Å)": "C 1.80 -0.90 -0.32; Mo -1.55 1.14 1.21; Mo 0.24 -1.96 1.21; Mo 1.82 1.02 1.17; C 0.20 0.07 2.42; Mo -1.34 0.96 -1.80; Mo 0.21 -1.72 -1.82; Mo 1.68 0.92 -1.78; C -2.74 0.09 -0.36; C -1.23 -2.52 -0.36; C -1.29 2.64 -0.35; C 1.77 -2.47 -0.35; C 1.68 2.58 -0.34; C 3.12 -0.03 -0.34; C 0.19 0.06 -3.15; Mo -2.67 -1.62 1.06"}, "the highest saddle, in r²SCAN": {"on a hop in which": "the guest moves 1.3 Å and an atom of C moves 1.27 Å", "guest's nearest atoms' distances, Å": {"C": [2.02, 2.07, 2.11], "Mo": [2.31, 2.31, 2.37, 2.37, 2.62, 2.62]}, "guest's Bader charge, e": -0.37, "guest's Bader volume, Å³": 12.6, "guest's moment, μB": 0.0, "relaxation volume, Å³": 20.3, "atoms around the guest (x y z from it, Å)": "C -2.02 -0.11 0.00; C 1.99 0.57 0.00; C 0.47 -2.06 0.00; Mo 0.48 1.63 -1.56; Mo 0.48 1.63 1.56; Mo -1.18 -1.29 -1.60; Mo -1.18 -1.29 1.60; Mo 1.89 -1.13 -1.42; Mo 1.89 -1.13 1.42; C -1.10 0.61 -2.83; C -1.10 0.61 2.83; C 0.39 3.16 0.00; C -2.59 -1.93 0.00; Mo -2.60 1.40 -1.41; Mo -2.60 1.40 1.41; C 1.85 0.61 -2.84; C 1.85 0.61 2.85; C 0.38 -1.97 -2.86; C 0.38 -1.97 2.86"}, "path": {"about": "Energies here are r²SCAN's with the quicker settings, over form A, which is the lowest with the final ones. These hops can be repeated without end, and each round advances the guest by 2.52 Å along [1 2 0] on average.", "forms": {"A": {"energy, eV": 0.0, "form": "The guest is on a site of C, 0.4 Å from its centre. An atom of C (2.0 Å from the guest) lies off the sites, 1.58 Å from an atom of C."}, "B": {"energy, eV": 0.66, "form": "The guest lies off the sites, 1.48 Å from the nearest."}}, "hops": [{"from": "A", "to": "B", "in which": "the guest moves 1.3 Å and an atom of C moves 1.27 Å", "top, eV": 1.02}, {"from": "B", "to": "B", "in which": "an atom of C moves 0.66 Å", "top, eV": 0.81}, {"from": "B", "to": "A", "in which": "the guest moves 1.3 Å and an atom of C moves 1.27 Å", "top, eV": 1.02}]}, "run_times": ["r²SCAN relaxation of the perfect supercell, in our DFT code (128 atoms): 54 s on 16 vCPUs (AMD EPYC).", "r²SCAN single points at the full cutoff, on the fine mesh with a search for lower electronic states, and on the coarse mesh, in our DFT code (128 atoms): 450 s on 16 vCPUs (AMD EPYC).", "single points in PBEsol, RPBE, optB86b-vdW, in our DFT code (128 atoms): 96 s on 8 vCPUs (AMD EPYC).", "relaxations of a reference crystal or molecule in each functional, in our DFT code, 8 runs (1 to 8 atoms): 5 to 15 s each on 8 vCPUs (AMD EPYC).", "a search for forms and paths with the learned potential PET-OMat-S 1.0, which only proposes structures (129 atoms): 3,923 s on 8 vCPUs (AMD EPYC).", "a stretch of the search for the lowest path, which is many r²SCAN relaxations and elastic bands, in our DFT code (129 atoms): 1,065 s on one H100.", "r²SCAN single points at the full cutoff, on the fine mesh with a search for lower electronic states, and on the coarse mesh, in our DFT code, 5 runs (129 atoms): 30 to 46 s each on one H100.", "single points in PBEsol, RPBE, optB86b-vdW, in our DFT code (129 atoms): 26 s on one H100."]}